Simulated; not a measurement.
{"formula": "Sr2Au6Al3", "space_group": "R-3c", "property": "plasma frequency and Fermi velocity", "method": {"name": "r²SCAN", "program": "The DFT code and BoltzTraP2 26.3.1", "known_error": "In our tests on 28 metals, its plasma frequencies missed the measured ones by 13% in the median and were mostly too high, most of all in the magnets Fe and FeSn, at 1.7 and 2.6 times the measured."}, "notes": ["BoltzTraP2 interpolated the bands from 3009 irreducible k-points. The sums over the Fermi surface are at 300 K, without spin–orbit coupling. The plasma frequency is Drude's, unscreened. All electrons are taken to have one mean free path λ, which isn't calculated. Correlations that make electrons heavier are left out."], "structure": {"cell": {"a": 8.477, "c": 21.828}, "sites": [["Sr", "12c", 0, 0, 0.089], ["Au", "36f", 0.0213, 0.3748, 0.3482], ["Al", "18e", 0.1925, 0, 0.25]], "relaxed_in": "r²SCAN", "starting_structure": "a guess, made by putting other elements into another crystal's structure, and relaxing or resizing it with learned potentials"}, "values": {"plasma_frequency_eV": 3.58, "rms_fermi_velocity_1e5_m_per_s": 5.3, "resistivity_times_mean_free_path_1e-16_ohm_m2": 22.1, "lowest_plasma_frequency_eV": 3.18, "highest_plasma_frequency_eV": 3.77, "resistivity_times_mean_free_path_along_best_axis_1e-16_ohm_m2": 20.0, "resistivity_times_mean_free_path_along_worst_axis_1e-16_ohm_m2": 28.0}, "ground_state": {"method": "r²SCAN", "program": "dft", "energy_above_hull_meV_per_atom": 0, "magnetic_order": "none"}, "notes_on_the_results": {"notes": ["The plasma frequency is 3.77 eV in the ab plane and 3.18 along c, with a root mean square of 3.58. On their own k-mesh, these sums have 0.36 states per eV and atom at the Fermi level.", "The resistivity times λ is 20.0 × 10⁻¹⁶ Ω m² in the ab plane and 28.0 along c, with a harmonic mean of 22.1."]}, "run_times": {"this_property": ["r²SCAN single point with band energies, 15 runs (22 atoms, 100 k-points): from 22 s (bands at 32 k-points) to 3.3 min (bands at 752 k-points) on 16 vCPUs, summing to 25 min.", "BoltzTraP2, band interpolation and Boltzmann transport, 6 runs (22 atoms): from 3 s (6 bands, 32 irreducible k-points) to 57 s (7 bands, 3,009 irreducible k-points) on 4 vCPUs (AMD EPYC), summing to 81 s.", "Together these used 6.7 vCPU-hours."]}}